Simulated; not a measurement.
{"material": "amorphous Si₈₉Mg₁₁ oxide", "family": "silicate, aluminate and oxynitride glasses", "design": {"Al": 0, "Mg": 11, "Sr": 0, "La": 0, "Y": 0, "Sc": 0, "Ta": 0, "Ti": 0, "nitrogen": 0}, "nominal_atomic_percent": {"Si": 30.8, "Mg": 3.81, "O": 65.4}, "method": "One small cell of this glass, which a learned potential quenched from the melt. r²SCAN in the DFT code relaxed the atoms without spin, in a cell whose volume the potential had set, and HSE06 was run on the result. A gap lies between a cell's highest filled and lowest empty levels at Γ, so tail and defect states count. The formation energy is from the elements' crystals and O₂ and N₂ molecules, with no correction. The quench is many orders of magnitude faster than any real melt's, and the glass has no hydrogen or pores, so a deposited film may be denser or lighter. This composition may crystallise or unmix when it is really melted.", "check_against_measurements": "None of these values has been checked against measurements.", "atoms_in_the_cell": {"Mg": 3, "O": 53, "Si": 25}, "shows_crystalline_order": false, "formation_energy_ev_per_atom": -2.874, "r2scan_gap_ev": 4.999, "hse06_gap_ev": 6.072, "relaxation": {"converged": true, "steps": 5, "energy_change_ev": -0.074, "largest_force_left_ev_per_angstrom": 0.061}, "structure_from_the_learned_potential": {"cubic_cell_side_angstrom": 10.644, "positions_angstrom": {"Mg": [[1.996, 4.042, 5.2], [1.579, 4.152, 8.072], [1.242, 4.096, 0.352]], "O": [[5.994, 2.853, 5.443], [2.486, 3.978, 1.803], [4.11, 9.924, 1.822], [6.685, 2.671, 7.96], [1.994, 0.68, 8.168], [2.319, 5.923, 10.364], [6.698, 8.696, 5.002], [1.718, 9.091, 1.078], [2.838, 7.747, 3.005], [0.311, 5.046, 9.271], [7.308, 9.029, 10.539], [4.388, 2.074, 1.822], [4.352, 6.172, 8.883], [0.149, 7.304, 0.035], [4.259, 1.897, 8.591], [3.257, 2.901, 4.103], [2.949, 0.759, 0.011], [4.981, 5.49, 0.611], [2.045, 2.972, 9.575], [7.605, 9.283, 7.769], [7.332, 5.168, 1.785], [2.165, 0.645, 5.42], [8.852, 9.958, 5.678], [9.195, 4.907, 3.74], [4.455, 0.709, 4.385], [2.116, 5.41, 6.612], [3.564, 7.665, 6.881], [7.737, 4.64, 6.469], [1.281, 7.328, 8.17], [10.167, 4.266, 1.709], [1.234, 5.632, 3.677], [0.587, 3.224, 4.165], [10.577, 0.896, 6.526], [5.409, 8.468, 8.662], [3.896, 7.786, 0.452], [5.598, 7.042, 2.724], [7.715, 8.407, 2.553], [4.966, 4.432, 2.92], [9.452, 1.015, 3.898], [1.444, 7.638, 5.33], [6.223, 0.314, 9.207], [8.03, 2.763, 2.478], [6.915, 0.865, 4.096], [9.665, 9.342, 1.055], [7.819, 0.286, 1.762], [5.72, 0.607, 6.642], [2.339, 0.833, 2.746], [8.426, 7.308, 6.407], [0.24, 7.819, 2.794], [5.954, 6.515, 6.843], [7.171, 6.277, 4.441], [8.432, 2.087, 6.102], [1.758, 2.843, 6.716]], "Si": [[5.701, 1.377, 8.11], [3.462, 0.753, 1.533], [5.749, 5.554, 2.047], [8.553, 4.281, 2.368], [0.278, 8.386, 1.247], [9.334, 0.855, 5.527], [3.916, 6.339, 10.417], [6.786, 7.677, 3.677], [5.756, 1.25, 5.128], [7.855, 8.839, 6.22], [8.078, 1.239, 3.033], [2.07, 7.016, 6.733], [3.748, 3.417, 2.559], [6.663, 9.404, 9.082], [3.176, 8.608, 1.639], [2.961, 1.256, 4.187], [2.804, 1.591, 9.269], [8.07, 9.399, 1.303], [4.853, 7.236, 7.768], [7.248, 3.113, 6.492], [1.463, 1.278, 6.741], [0.947, 6.486, 9.543], [7.332, 6.142, 6.051], [0.106, 4.453, 3.337], [1.449, 7.262, 3.739]]}}, "structure_relaxed_by_dft": {"cubic_cell_side_angstrom": 10.644, "positions_angstrom": {"Mg": [[2.012, 4.032, 5.211], [1.536, 4.138, 8.065], [1.224, 4.082, 0.334]], "O": [[6.004, 2.861, 5.422], [2.503, 3.972, 1.763], [4.118, 9.928, 1.804], [6.668, 2.686, 7.956], [1.984, 0.674, 8.153], [2.33, 5.918, 10.374], [6.699, 8.671, 5.014], [1.712, 9.109, 1.083], [2.826, 7.756, 2.994], [0.312, 5.059, 9.28], [7.296, 9.041, 10.544], [4.401, 2.068, 1.809], [4.36, 6.182, 8.891], [0.161, 7.304, 0.042], [4.243, 1.893, 8.578], [3.257, 2.907, 4.077], [2.954, 0.767, 10.643], [4.985, 5.479, 0.622], [2.022, 2.962, 9.561], [7.582, 9.257, 7.775], [7.342, 5.167, 1.799], [2.157, 0.658, 5.398], [8.83, 9.962, 5.69], [9.2, 4.871, 3.769], [4.455, 0.719, 4.368], [2.117, 5.411, 6.617], [3.589, 7.657, 6.87], [7.742, 4.64, 6.477], [1.32, 7.327, 8.18], [10.173, 4.263, 1.732], [1.232, 5.635, 3.691], [0.606, 3.225, 4.163], [10.567, 0.895, 6.525], [5.38, 8.494, 8.687], [3.901, 7.793, 0.463], [5.611, 7.033, 2.723], [7.713, 8.405, 2.56], [4.974, 4.42, 2.914], [9.443, 1.013, 3.902], [1.464, 7.635, 5.331], [6.222, 0.33, 9.203], [8.022, 2.761, 2.491], [6.922, 0.848, 4.098], [9.655, 9.339, 1.05], [7.823, 0.29, 1.755], [5.72, 0.631, 6.635], [2.346, 0.845, 2.723], [8.455, 7.303, 6.39], [0.238, 7.814, 2.787], [5.993, 6.55, 6.877], [7.145, 6.264, 4.458], [8.407, 2.077, 6.094], [1.755, 2.833, 6.72]], "Si": [[5.692, 1.388, 8.104], [3.471, 0.758, 1.52], [5.753, 5.54, 2.049], [8.557, 4.276, 2.391], [0.275, 8.39, 1.248], [9.32, 0.853, 5.529], [3.912, 6.336, 10.43], [6.789, 7.669, 3.69], [5.755, 1.26, 5.118], [7.86, 8.829, 6.232], [8.078, 1.235, 3.04], [2.093, 7.013, 6.737], [3.75, 3.41, 2.532], [6.648, 9.42, 9.087], [3.17, 8.62, 1.633], [2.954, 1.267, 4.167], [2.788, 1.588, 9.253], [8.063, 9.401, 1.305], [4.861, 7.251, 7.787], [7.234, 3.11, 6.488], [1.459, 1.269, 6.729], [0.965, 6.489, 9.547], [7.349, 6.145, 6.066], [0.106, 4.455, 3.358], [1.445, 7.263, 3.738]]}}, "run_times": ["a learned potential's quench at 7 K/ps in LAMMPS, 4 melts to a run, 4 runs (399 to 401 atoms): 3,807 to 4,211 s each on 4 vCPUs (AMD EPYC).", "a learned potential's quench of 6 small cells in LAMMPS (81 atoms): 192 s on 4 vCPUs (Intel Xeon).", "r²SCAN relaxation, 6 runs (81 atoms): 17 to 93 s each on 16 vCPUs (AMD EPYC, Intel Xeon).", "r²SCAN single point, 6 runs (81 atoms): 7 to 23 s each on 16 vCPUs (Intel Xeon).", "HSE06 single point, 6 runs (81 atoms): 14 to 40 s each on 16 vCPUs (AMD EPYC, Intel Xeon)."]}